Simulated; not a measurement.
{"formula": "Cu6TiVSe8", "space_group": "P-4m2", "property": "magnetic ground state among collinear orders", "method": {"name": "r²SCAN", "program": "dft", "known_error": "On metals of V to Ni other than oxides and halides in our tests, it told rightly whether a magnet has a net moment or is an antiferromagnet in 82 of 96, made strong magnets' net moments 14% too large on average, and gave moments to 13 of 22 that have no magnetic order. Its competing phases and elements may have used any of our builds. Put on one zero, their energies agreed within 0.13 meV per atom in nine of ten, but about one magnetic run in fifty ended in another state."}, "values": {"magnetic_order": "none", "kind_of_order_is_decided_in_this_method": true, "net_moment_μB_per_formula_unit": 0.0}, "structure": {"cell": {"a": 7.947, "c": 5.616}, "sites": [["Cu", "1a", 0, 0, 0], ["Cu", "1b", 0.5, 0.5, 0], ["Cu", "4i", 0.2489, 0.2489, 0.5], ["Ti", "1c", 0.5, 0.5, 0.5], ["V", "1d", 0, 0, 0.5], ["Se", "4j", 0.2399, 0, 0.2598], ["Se", "4k", 0.2522, 0.5, 0.2527]], "relaxed_in": "r²SCAN", "starting_structure": "a guess, made by putting other elements into another crystal's structure, and relaxing or resizing it with learned potentials"}, "ground_state": {"method": "r²SCAN", "program": "dft", "energy_above_hull_meV_per_atom": 0}, "notes_on_the_results": {"notes": ["No lower state came from starting with parallel or opposed spins.", "The ground state's Fermi level lies about 0.3 eV below a gap of about 1.0 eV, with 1 hole between them for every 16 atoms."]}}